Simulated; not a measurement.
{"formula": "GaCr3HfSe8", "space_group": "R3m", "property": "a calculation that gave no result", "of": {"calculation": "a slab", "settings": {"faces": 3, "most_electrons": 3000, "hybrid_electrons": 1200, "states": true, "thickness": 12, "hybrid": true}, "face": "(1 1 -2 3)"}, "method": {"name": "a slab, for the crystal as relaxed in r²SCAN", "program": "dft"}, "notes": ["The remaining notes are on the crystal's structure and ground state.", "With spin–orbit coupling a gap in r²SCAN is usually too narrow, so it needn't be nearer the real one than the gap without.", "r²SCAN can choose the wrong magnetic order, or give one to a crystal that really has none."], "caution": "The crystal's structure or ground state is in some doubt; see the notes after the results.", "structure": {"cell": {"a": 7.465, "c": 18.258}, "sites": [["Ga", "3a", 0, 0, 0], ["Cr", "9b", 0.1586, 0.8414, 0.4594], ["Hf", "3a", 0, 0, 0.6058], ["Se", "3a", 0, 0, 0.3826], ["Se", "3a", 0, 0, 0.8662], ["Se", "9b", 0.1557, 0.8443, 0.7123], ["Se", "9b", 0.1647, 0.8353, 0.2012]], "relaxed_in": "r²SCAN", "starting_structure": "a guess, made by putting other elements into another crystal's structure, and relaxing or resizing it with learned potentials"}, "ground_state": {"method": "r²SCAN", "program": "dft", "energy_above_hull_meV_per_atom": 8, "magnetic_order": "antiferromagnetic"}, "notes_on_the_results": {"notes": ["The slab of (1 1 -2 3) gave no values. A run needed more time or memory than it was given.", "The remaining notes are on the crystal's structure and ground state.", "The ground state's band edges weren't searched for again with spin–orbit coupling, so its gap with that may be too wide.", "Without a U, the gap in r²SCAN of a compound with moments on an open d shell can be several times too narrow."]}, "run_times": {"this_calculation": ["The learned potential PET-OMat, first guess at the structure, which DFT may not use (26 atoms): 16 s on 4 vCPUs (Intel Xeon).", "The learned potential PET-OMat, screening and relaxations of candidate slabs, 7 runs: from 14 s (at most 96 atoms) to 2.7 min (at most 124 atoms, 2 faces) on 16 vCPUs, summing to 10 min.", "r²SCAN single point, 19 runs (spin-polarised): from 30 s (26 atoms, 48 k-points) to 9.5 min (78 atoms, 40 k-points, cell with vacuum) on 16 vCPUs, summing to 55 min.", "r²SCAN single point, 2 runs (spin-polarised, cell with vacuum): 3.9 min (156 atoms, 6 k-points) and 14 min (78 atoms, 64 k-points) on 32 vCPUs.", "r²SCAN relaxation in a fixed cell, 2 runs (6 k-points, spin-polarised, cell with vacuum): 79 s (52 atoms, 4 steps) and 2.4 min (78 atoms, 6 steps) on 16 vCPUs.", "r²SCAN single point with band energies, 2 runs (spin-polarised): 13 s (26 atoms, 32 k-points, bands at 1 k-point) and 4.9 min (78 atoms, 8 k-points, bands at 14 k-points, cell with vacuum) on 16 vCPUs (AMD EPYC).", "r²SCAN single point with band energies (26 atoms, 16 k-points, bands at 1 k-point, spin-polarised): 19 s on 4 vCPUs (AMD EPYC).", "HSE06 single point with band energies, 2 runs (26 atoms, 16 k-points, bands at 2 k-points, spin-polarised): 96 s to 1.8 min each on 32 vCPUs.", "PBEsol+U single point, 6 runs (26 atoms, 4 k-points, spin-polarised): 15 to 27 s each on 4 vCPUs (AMD EPYC), summing to 2.0 min.", "PBEsol+U search for the lowest filling of the orbitals (26 atoms, 4 k-points, spin-polarised, light settings): 14 s on 4 vCPUs (AMD EPYC).", "HSE06 single point (52 atoms, 6 k-points, spin-polarised, cell with vacuum): 13 min on 16 vCPUs (AMD EPYC).", "r²SCAN single point, out of memory (156 atoms, 20 k-points, spin-polarised, cell with vacuum): 12 s on 16 vCPUs (AMD EPYC).", "Together these used 35 vCPU-hours."]}}